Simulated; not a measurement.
{"formula": "K3PbIrO6", "space_group": "R-3c", "property": "magnetic ground state among collinear orders", "method": {"name": "r²SCAN", "program": "dft", "known_error": "On insulators without a U in our tests, it told rightly whether a magnet has a net moment or is an antiferromagnet in 124 of 135, missed measured ordered moments by 0.4 μB on average, and gave an order to 9 of 22 that really have none. Its competing phases and elements may have used any of our builds. Put on one zero, their energies agreed within 0.13 meV per atom in nine of ten, but about one magnetic run in fifty ended in another state."}, "notes": ["The moments are spins alone, and a site's is that within a sphere whose radius is about 0.4 of its atom's shortest bond. That holds only a third to three quarters of a 4d or 5d ion's spin.", "The values with spin–orbit coupling rest on a further run, with no atom moved and the spins started along c. All the others leave it out.", "The ground state's two gaps alone don't show whether spin–orbit coupling has inverted the bands.", "With spin–orbit coupling a gap in r²SCAN is usually too narrow, unless the bands are inverted, so it needn't be nearer the real one than the gap without.", "The magnetic orders were compared without spin–orbit coupling, which is strong on Ir, and can change which is lowest."], "caution": "Some of these results are doubtful; see the notes after them.", "structure": {"cell": {"a": 10.289, "c": 11.745}, "sites": [["K", "18e", 0.361, 0, 0.25], ["Pb", "6a", 0, 0, 0.25], ["Ir", "6b", 0, 0, 0], ["O", "36f", 0.016, 0.155, 0.395]], "relaxed_in": "r²SCAN", "starting_structure": "a guess, made by putting other elements into another crystal's structure, and relaxing or resizing it with learned potentials"}, "values": {"magnetic_order": "antiferromagnetic", "kind_of_order_is_decided_in_this_method": true, "net_moment_μB_per_formula_unit": 0.0, "site_moments_μB": {"Ir": [0.83, -0.83], "O": [0.11, -0.11]}, "with_spin_orbit": {"sizes_of_spin_moments_μB": {"Ir": 0.81}}, "without_it_on_the_same_k_points": {"sizes_of_spin_moments_μB": {"Ir": 0.83}}, "list_of_orders": [{"order": "the ground state's order (spins opposed in all of the Ir–Ir pairs at 5.87 Å, all at 6.25 Å and none at 7.11 Å)", "energy_meV_per_magnetic_atom": -48}, {"order": "spins opposed in all of the Ir–Ir pairs at 5.87 Å, 1/3 at 6.25 Å and 2/3 at 7.11 Å", "energy_meV_per_magnetic_atom": -46}, {"order": "spins opposed in half of the Ir–Ir pairs at 5.87 Å, half at 6.25 Å and all at 7.11 Å", "energy_meV_per_magnetic_atom": -26}, {"order": "spins opposed in half of the Ir–Ir pairs at 5.87 Å, half at 6.25 Å and 1/3 at 7.11 Å", "energy_meV_per_magnetic_atom": -26}, {"order": "parallel spins", "energy_meV_per_magnetic_atom": 0}]}, "ground_state": {"method": "r²SCAN", "program": "dft", "energy_above_hull_meV_per_atom": 0}, "notes_on_the_results": {"notes": ["By their coarse meshes of k-points, the list's energies can be several meV off.", "Spins are opposed in all of the Ir–Ir pairs at 5.87 Å and in all at 6.25 Å. The spins form alternating (101) layers, 3.5 Å apart.", "This is the lowest state found from seven collinear starts. The list's distances and energies, per Ir, are from rougher runs with fewer k-points, on the structure relaxed from parallel spins. With the full k-points, and relaxed only where that promised a gain, this state lies 48 meV per Ir below parallel spins. Relaxing this order promised next to no gain, so its structure is the one to which the parallel start relaxed. The list leaves out further states, from −2.5 up.", "Without a U, the gap in r²SCAN of a compound with moments on an open d shell can be several times too narrow."]}}